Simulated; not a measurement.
{"formula": "GaZr4S8", "space_group": "F-43m", "property": "Bader charges", "method": {"name": "r²SCAN, with Bader's analysis of the density", "program": "our DFT code", "known_error": "In our tests on over 100 crystals, our DFT code's and VASP's mean charges of an element differed by 0.01 e in the median, and by about 0.3 e at most, in perchlorates, where our DFT code's match a calculation with all the electrons."}, "notes": ["Sites are numbered by element in the order of the structure's list, and are given only where an element's atoms differ by 0.05 e or more.", "A Bader charge is not an oxidation state: in a salt it's usually smaller, and in an alloy it also counts how the atoms share the space.", "Our own script averages the atoms' charges, and gives any maximum of the density on a bond between two like atoms of a non-metal or metalloid to those atoms.", "Electrons between the atoms, as in an electride, count as an atom's unless the density has a maximum there."], "values": {"mean_charges_e": {"Ga": 1.21, "Zr": 2.04, "S": -1.17}, "charges_of_unlike_sites_e": {"S1": -1.2, "S2": -1.15}, "mean_basin_volumes_Å3": {"Ga": 14.3, "Zr": 13.0, "S": 27.6}}, "structure": {"cell": {"a": 10.472}, "sites": [["Ga", "4a", 0, 0, 0], ["Zr", "16e", 0.3803, 0.3803, 0.3803], ["S", "16e", 0.1286, 0.1286, 0.1286], ["S", "16e", 0.623, 0.623, 0.623]], "relaxed_in": "r²SCAN", "starting_structure": "a guess, made by putting other elements into another crystal's structure, and relaxing or resizing it with learned potentials"}, "ground_state": {"method": "r²SCAN", "program": "our DFT code", "energy_above_hull_meV_per_atom": 43, "magnetic_order": "none"}, "run_times": {"this_property": ["Our DFT code, r²SCAN single point with Bader charges (13 atoms, 7×7×7 k-mesh): 28 s on 4 vCPUs (Intel Xeon)."]}}